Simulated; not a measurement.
{"formula": "Ba2AlGe", "space_group": "Amm2", "property": "Bader charges", "method": {"name": "r²SCAN, with Bader's analysis of the density", "program": "our DFT code", "known_error": "In our tests on over 100 crystals, our DFT code's and VASP's mean charges of an element differed by 0.01 e in the median, and by about 0.3 e at most, in perchlorates, where our DFT code's match a calculation with all the electrons."}, "notes": ["Sites are numbered by element in the order of the structure's list, and are given only where an element's atoms differ by 0.05 e or more.", "A Bader charge is not an oxidation state: in a salt it's usually smaller, and in an alloy it also counts how the atoms share the space.", "Our own script averages the atoms' charges, and gives any maximum of the density on a bond between two like atoms of a non-metal or metalloid to those atoms.", "Electrons between the atoms, as in an electride, count as an atom's unless the density has a maximum there."], "caution": "The crystal's structure or ground state is in some doubt; see the notes after the results.", "structure": {"cell": {"a": 4.375, "b": 5.089, "c": 12.666}, "sites": [["Ba", "2a", 0, 0, 0], ["Ba", "2b", 0.5, 0, 0.28], ["Al", "2a", 0, 0, 0.6937], ["Ge", "2b", 0.5, 0, 0.577]], "relaxed_in": "r²SCAN", "starting_structure": "a guess, made by putting other elements into a known structure and scaling its cell"}, "values": {"mean_charges_e": {"Ba": 1.11, "Al": -0.18, "Ge": -2.04}, "charges_of_unlike_sites_e": {"Ba1": 1.14, "Ba2": 1.08}, "mean_basin_volumes_Å3": {"Ba": 33.1, "Al": 31.8, "Ge": 42.9}}, "ground_state": {"method": "r²SCAN", "program": "our DFT code", "energy_above_hull_meV_per_atom": 45, "magnetic_order": "ferromagnetic", "kind_of_order_is_decided_in_this_method": false}, "notes_on_the_results": {"notes": ["The remaining notes are on the crystal's structure and ground state.", "The magnetic order is undecided, since no order with opposed spins was tried. DFT often gives a metal weak moments that the real one lacks, so this one's may not be real."]}, "run_times": {"this_property": ["Our DFT code, r²SCAN single point with Bader charges (4 atoms, 1,536 k-points, spin-polarised): 47 s on 16 vCPUs (AMD EPYC)."]}}